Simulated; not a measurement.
{"formula": "Sr3Bi2", "space_group": "R-3", "property": "Seebeck coefficient against doping and temperature", "of": {"carriers": "holes"}, "method": {"name": "Boltzmann equation at a constant relaxation time, on r²SCAN's bands with spin–orbit coupling and without rVV10", "program": "The DFT code and BoltzTraP2 26.3.1", "known_error": "In our tests on 18 doped crystals with gaps under 1 eV in r²SCAN, it missed 76 measured coefficients by 24 μV/K in the median, and nine in ten by under 100."}, "notes": ["BoltzTraP2 interpolated the bands from 179 k-points that symmetry leaves distinct, and misses further points near the edges by about 2 meV.", "The undoped values hang on the gap, and the coefficient above all on the assumption that electrons and holes have the same relaxation time.", "Each mass is that of one parabolic band with as many holes and the same conductivity or Seebeck coefficient. Those are of the holes alone, and count the undoped crystal's own among them.", "The values without an axis are for grains of all orientations side by side.", "While one sign of carrier conducts, the coefficient depends on how the relaxation time changes with energy, and not on its length. The second set of values has scattering in proportion to the density of states, which in doped crystals missed measurements by more, nearly always falling short, and sometimes had the wrong sign.", "The highest power factor is sought among the dopings of 10¹⁷ to 10²¹ per cm³ that give the coefficient the carriers' own sign, and leave the Fermi level within 0.5 eV of the gap.", "Doping only moves the Fermi level in the static crystal's bands, which is crude at 10²¹ per cm³. Phonon drag and polarons are left out, and whether the crystal can be so doped or so heated isn't calculated.", "The remaining notes are on the crystal's structure and ground state.", "The ground state's two gaps alone don't show whether spin–orbit coupling has inverted the bands."], "caution": "Some of these results are doubtful; see the notes after them.", "values": {"net_doping_per_cm3": [1e+18, 1e+19, 1e+20, 1e+21], "seebeck_coefficient_microvolt_per_K": {"300 K": [334, 178, 45, null], "600 K": [110, 201, 91, null], "900 K": [104, 136, 125, 15]}, "seebeck_coefficient_with_scattering_by_density_of_states_microvolt_per_K": {"300 K": [300, 155, 12, null], "600 K": [78, 158, 39, null], "900 K": [88, 104, 63, -57]}, "seebeck_coefficient_by_axis_microvolt_per_K": {"a": {"300 K": [313, 183, 52, null], "600 K": [-13, 168, 101, null], "900 K": [0, 55, 130, 14]}, "c": {"300 K": [344, 176, 41, null], "600 K": [197, 217, 85, null], "900 K": [183, 189, 122, 16]}}, "conductivity_over_relaxation_time_1e18_per_ohm_m_s": {"300 K": [0.14, 1.2, 8.2, null], "600 K": [0.65, 1.2, 7.5, null], "900 K": [1.8, 2.1, 6.6, 23]}, "conductivity_over_relaxation_time_by_axis_1e18_per_ohm_m_s": {"a": {"300 K": [0.063, 0.53, 4.2, null], "600 K": [0.4, 0.59, 3.9, null], "900 K": [1.2, 1.3, 3.5, 13]}, "c": {"300 K": [0.3, 2.6, 16, null], "600 K": [1.2, 2.4, 15, null], "900 K": [3.1, 3.8, 13, 42]}}, "undoped_seebeck_coefficient_microvolt_per_K": {"300 K": 93, "600 K": 83, "900 K": 100}, "undoped_seebeck_coefficient_with_scattering_by_density_of_states_microvolt_per_K": {"300 K": 11, "600 K": 56, "900 K": 85}, "undoped_seebeck_coefficient_by_axis_microvolt_per_K": {"a": {"300 K": -52, "600 K": -48, "900 K": -7}, "c": {"300 K": 182, "600 K": 182, "900 K": 182}}, "undoped_conductivity_over_relaxation_time_1e18_per_ohm_m_s": {"300 K": 0.053, "600 K": 0.63, "900 K": 1.8}, "undoped_conductivity_over_relaxation_time_by_axis_1e18_per_ohm_m_s": {"a": {"300 K": 0.03, "600 K": 0.41, "900 K": 1.2}, "c": {"300 K": 0.099, "600 K": 1.1, "900 K": 3.1}}, "undoped_carriers_of_each_sign_per_cm3": {"300 K": 2.4e+17, "600 K": 3.9e+18, "900 K": 1.6e+19}, "fermi_level_below_the_valence_band_top_eV": {"300 K": [-0.06, 0.01, 0.16, null], "600 K": [-0.09, -0.03, 0.14, null], "900 K": [-0.07, -0.05, 0.11, 0.49]}, "conductivity_mass_in_electron_masses": {"300 K": [0.22, 0.23, 0.35, null], "600 K": [0.28, 0.28, 0.38, null], "900 K": [0.35, 0.36, 0.43, 1.3]}, "seebeck_mass_in_electron_masses": {"300 K": [0.39, 0.37, 0.33, null], "600 K": [0.35, 0.35, 0.35, null], "900 K": [0.36, 0.36, 0.36, 0.17]}, "highest_power_factor_over_relaxation_time_1e10_W_per_m_K2_s": {"300 K": 3.9, "600 K": 7.4, "900 K": 10}, "doping_at_that_power_factor_per_cm3": {"300 K": 1e+19, "600 K": 4e+19, "900 K": 9e+19}, "seebeck_coefficient_at_that_power_factor_microvolt_per_K": {"300 K": 169, "600 K": 148, "900 K": 130}, "gap_of_these_bands_eV": 0.19}, "structure": {"cell": {"a": 9.886, "c": 21.114}, "sites": [["Sr", "3a", 0, 0, 0], ["Sr", "6c", 0, 0, 0.1802], ["Sr", "18f", 0.0061, 0.2854, 0.4106], ["Bi", "18f", 0.0122, 0.3769, 0.58]], "relaxed_in": "r²SCAN+rVV10", "starting_structure": "a guess, made by putting other elements into another crystal's structure, and relaxing or resizing it with learned potentials"}, "ground_state": {"method": "r²SCAN+rVV10", "program": "dft", "energy_above_hull_meV_per_atom": 0, "magnetic_order": "none"}, "notes_on_the_results": {"notes": ["The undoped crystal's own electrons and holes change the coefficient by 10 μV/K or more up to 10¹⁸ per cm³ at 300 K, up to 10¹⁹ at 600 K and up to 10¹⁹ at 900 K, and the second set's often at heavier doping and lower temperature too. Those values hang on the gap, and on giving electrons and holes the same relaxation time. r²SCAN usually makes a gap too narrow. HSE06 gives these bands a gap of 0.25 eV.", "The bands have a gap of 0.19 eV, against a gap or overlap of under 0.05 eV without spin–orbit coupling.", "Within 0.3 eV of their top, the valence bands have maxima at a point near k = (0.02, 0.08, 0) (one valley). Here k is in the reciprocal axes of the conventional cell. Valleys with a barrier of under 15 meV between them count as one.", "If the real crystal has a gap, even HSE06 may leave it too narrow or closed, since the structure was relaxed without one, which can move the bonds that set it.", "A null Seebeck coefficient at one doping is where the Fermi level would lie over 0.5 eV beyond the gap, which wasn't calculated.", "The remaining notes are on the crystal's structure and ground state.", "The ground state's bands, in r²SCAN+rVV10, touch or overlap only slightly, and that functional can close a real gap."]}, "run_times": {"this_property": ["r²SCAN single point (15 atoms, 3×3×3 k-mesh): 17 s on 4 vCPUs (Intel Xeon).", "r²SCAN single point (15 atoms, 162 k-points): 16 s on 16 vCPUs (Intel Xeon).", "r²SCAN single point with band energies, 3 runs (15 atoms, 80 k-points): from 8 s (bands at 3 k-points) to 34 s (bands at 90 k-points) on 16 vCPUs (Intel Xeon), summing to 57 s.", "r²SCAN+SOC single point with band energies, 4 runs (15 atoms, 98 k-points): from 40 s (bands at 14 k-points) to 1.8 min (bands at 66 k-points) on 16 vCPUs, summing to 4.9 min.", "BoltzTraP2, band interpolation and Boltzmann transport (15 atoms, 10 bands, 179 irreducible k-points): 5 s on 4 vCPUs (AMD EPYC).", "BoltzTraP2, band interpolation and search for valleys (15 atoms, 10 bands, 179 irreducible k-points): 3 s on 4 vCPUs (AMD EPYC).", "Together these used 1.7 vCPU-hours."]}}